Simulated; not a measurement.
{"material": "Fm-3m PbTe(110) on P4/nmm SmSF(001)", "family": "junctions of semiconductors and insulators", "design": {"substrate": "SmSF", "film": "PbTe", "fit": 1}, "method": "One abrupt interface between two stoichiometric slabs in vacuum, at 0 K, with the film strained to the substrate. Indices are on the axes of each space group's standard setting. Each crystal was relaxed beforehand in r²SCAN+rVV10 in VASP. The learned potential PET-MAD ranked its faces and endings, and with D3 chose the arrangement, and but for magnetic metals and some other magnets set the film's thinning and inner displacements and each slab's far face, which DFT holds as they are. r²SCAN+rVV10 in our DFT code (PAW, 480 eV, dipole correction) relaxed up to 6 Å on each side of the interface, and the same atoms of each slab alone, for up to three pairs of endings. The values are those of the pair with the highest work of separation less the cost of its two cuts, which is the potential's. Band edges are those of the unstrained bulk crystals in HSE06, plus any spin–orbit shift, lined up by the atoms' potentials in each slab's middle, and followed to the interface along any field there. The spin–orbit shifts of PbTe are HSE06's own, on that build. They're how far the whole zone's edges move, against the mean potential, when the coupling is turned on. The spin–orbit shifts of SmSF are from r²SCAN in VASP.", "check_against_measurements": {"summary": "The valence offsets were compared with published measurements on 103 pairs, whatever face was measured, and the conduction offsets on 40, many of them derived from measured gaps. They were 0.91 and 0.93 eV off (root mean square). Half of the valence offsets were within 0.38 eV, but 19 missed by over 1 eV, and the worst by 3.9 eV. Sorted afterwards, those with a face that is said to be made neutral by a partly filled plane, or with a warning of a field, did no better than predicting no change, and those with a gap of over 6 eV were about 1.2 eV off. The work and the dipole are unchecked. About a fifth of the library was added after this comparison: most of its magnets, ordered alloys and semimetals, every crystal of over 24 atoms, and those with Pr, Nd or a noble gas.", "properties": {"valence offset": {"bar": "missed, with a mean error in a change of 0.92 eV, against a bar of 0.35 and 1.76 for predicting no change", "least_change_taken_as_resolved": "0.95 eV"}, "conduction offset": {"bar": "missed, with a mean error in a change of 0.70 eV, against a bar of 0.35 and 1.42 for predicting no change", "least_change_taken_as_resolved": "0.95 eV"}}}, "known_limit": "Where our DFT code holds a lanthanide's 4f shell in the core, it uses pslibrary's PAW files with an added f projector. That projector was set by agreement with VASP, so a repeat in VASP isn't wholly independent. Our DFT code often warns that a k-mesh, which is shifted off Γ, lacks the crystal's symmetry. For 107 bulk crystals with that warning, the HSE06 gaps were within 0.1 eV of VASP's. Its effect on the slabs is untested.", "warnings": ["The 4f electrons of Sm are held in the core, as for a trivalent atom, by pslibrary's PAW files with an added f projector that was set by agreement with VASP.", "Nothing tests how far the two crystals would react in time, or whether this interface could be grown. Other faces, endings or oxygen contents can give very different values."], "caution": "Some of these results are doubtful; see the notes after them.", "substrate": {"formula": "SmSF", "space_group": "P4/nmm", "lattice_lengths_A": [3.866, 3.866, 6.854], "face": "(001)", "cells_in_the_ending": 1, "outer_planes_before_relaxing": "S, Sm at 0.9 Å, F₂ at 2.4 Å", "on_the_relaxed_bare_face": "each element's outermost atom lies at a depth of 0.0 Å for S, 0.9 Å for Sm and 2.5 Å for F", "hse06_gap_eV": 2.04, "r2scan_rvv10_gap_without_spin_orbit_coupling_eV": 1.6, "spin_orbit_coupling_included": true, "bare_ionisation_energy_eV": 7.13, "bare_electron_affinity_eV": 5.09}, "film": {"formula": "PbTe", "space_group": "Fm-3m", "lattice_lengths_A": [6.508, 6.508, 6.508], "face": "(110)", "cells_in_the_ending": 1, "outer_planes_before_relaxing": "PbTe, PbTe at 2.3 Å", "on_the_relaxed_bare_face": "each element's outermost atom lies at a depth of 0.0 Å for Te and 0.2 Å for Pb", "note": "The lattice lengths are the unstrained crystal's, and the bare levels the strained film's.", "hse06_gap_eV": 0.2, "r2scan_rvv10_gap_without_spin_orbit_coupling_eV": 1.03, "spin_orbit_coupling_included": true, "bare_ionisation_energy_eV": 4.74, "bare_electron_affinity_eV": 4.53}, "fit": "3 cells of PbTe(110) on 6 of SmSF(001), with [1-1-2] along [100], in 89.7 Å² and 168 atoms; the film is strained by +2.9% and −3.0% in the plane and −0.5% along its normal", "values": {"valence_offset_eV": 2.12, "conduction_offset_eV": 0.29, "work_of_separation_J_per_m2": 0.4, "shortest_distance_across_A": 3.03, "interface_dipole_eV": -0.27, "alignment": "a broken gap (type III), with the lower conduction edge in SmSF and the higher valence edge in PbTe"}, "standard_errors": {"valence_offset_eV": 0.2, "conduction_offset_eV": 0.2, "interface_dipole_eV": 0.2}, "definitions": {"valence_offset_eV": "The film's valence edge less the substrate's.", "conduction_offset_eV": "The film's conduction edge less the substrate's.", "work_of_separation_J_per_m2": "The energy to part the interface into two relaxed slabs, with the film still strained.", "shortest_distance_across_A": "The shortest distance between an atom of the substrate and one of the film.", "interface_dipole_eV": "How far joining raises the film's levels against the substrate's, from where a common vacuum level puts them.", "standard_errors": "Rough allowances for tied endings, a field in a slab, charge in r²SCAN's bands or a semimetal's gap on the k-mesh. They aren't statistical, and leave out the method's own error."}, "search": ["the learned potential PET-MAD, with D3's dispersion, relaxed 32 placings, and has a work of separation of 0.47 J/m² for this one", "SmSF ends, before relaxing and in one cell of its face, in S, Sm at 0.9 Å, F₂ at 2.4 Å", "PbTe ends, before relaxing and in one cell of its face, in PbTe, PbTe at 2.3 Å", "the potential has no spin, and was given Y in place of Sm"], "other_endings": [], "bonding": "shortest distance across 3.03 Å (Pb–S, the film's atom first); contacts within 1.17 times their covalent radii and 0.7 Å of both atoms' shortest: Te–Sm 2.2 per nm² at 3.53–3.54 Å", "structure": {"cell_A": [[7.732, 0.0, 0.0], [0.0, 11.599, 0.0], [0.0, 0.0, 56.0]], "symbols": "S Sm F F Sm S S Sm F F Sm S S Sm F F Sm S S Sm F F Sm S S Sm F F Sm S S Sm F F Sm S S Sm F F Sm S S Sm F F Sm S S Sm F F Sm S S Sm F F Sm S S Sm F F Sm S S Sm F F Sm S S Sm F F Sm S S Sm F F Sm S S Sm F F Sm S S Sm F F Sm S S Sm F F Sm S S Sm F F Sm S Pb Te Pb Te Pb Te Pb Te Pb Te Pb Te Pb Te Pb Te Pb Te Pb Te Pb Te Pb Te Pb Te Pb Te Pb Te Pb Te Pb Te Pb Te Pb Te Pb Te Pb Te Pb Te Pb Te Pb Te Pb Te Pb Te Pb Te Pb Te Pb Te Pb Te", "substrate_atoms": 108, "positions_from_the_learned_potential_A": [[1.94, 0.0, 7.1], [0.01, 1.93, 8.03], [0.01, 11.6, 9.53], [1.94, 1.93, 9.53], [1.93, 0.0, 11.06], [0.0, 1.93, 11.86], [1.93, 0.0, 13.88], [0.0, 1.93, 14.74], [0.0, 0.0, 16.3], [1.93, 1.93, 16.3], [1.93, 0.0, 17.86], [0.0, 1.93, 18.71], [1.93, 0.0, 20.73], [7.72, 1.91, 21.51], [7.73, 11.57, 23.06], [1.94, 1.94, 23.04], [1.92, 11.59, 24.43], [0.06, 1.87, 25.46], [1.94, 3.87, 7.1], [0.01, 5.8, 8.03], [0.01, 3.87, 9.53], [1.94, 5.8, 9.53], [1.93, 3.87, 11.06], [0.0, 5.8, 11.86], [1.93, 3.87, 13.88], [0.0, 5.8, 14.74], [0.0, 3.87, 16.3], [1.93, 5.8, 16.3], [1.93, 3.87, 17.86], [0.0, 5.8, 18.71], [1.93, 3.87, 20.73], [0.02, 5.81, 21.51], [0.0, 3.86, 23.07], [1.95, 5.8, 23.11], [1.91, 3.87, 24.5], [7.68, 5.85, 25.45], [1.94, 7.73, 7.1], [0.01, 9.66, 8.03], [0.01, 7.73, 9.53], [1.94, 9.67, 9.53], [1.93, 7.73, 11.06], [0.0, 9.67, 11.86], [1.93, 7.73, 13.88], [0.0, 9.67, 14.74], [0.0, 7.73, 16.3], [1.93, 9.67, 16.3], [1.93, 7.73, 17.86], [0.0, 9.67, 18.71], [1.93, 7.73, 20.73], [0.0, 9.67, 21.52], [0.01, 7.77, 23.07], [1.92, 9.66, 23.08], [1.96, 7.72, 24.74], [7.73, 9.67, 25.52], [5.81, 0.0, 7.1], [3.87, 1.93, 8.03], [3.87, 11.6, 9.53], [5.8, 1.93, 9.53], [5.8, 0.0, 11.06], [3.87, 1.93, 11.86], [5.8, 0.0, 13.88], [3.87, 1.93, 14.74], [3.87, 0.0, 16.3], [5.8, 1.93, 16.3], [5.8, 0.0, 17.86], [3.87, 1.93, 18.71], [5.8, 0.0, 20.73], [3.88, 1.93, 21.51], [3.87, 0.04, 23.09], [5.78, 1.93, 23.11], [5.76, 0.01, 24.75], [3.78, 2.03, 25.5], [5.81, 3.87, 7.1], [3.87, 5.8, 8.03], [3.87, 3.87, 9.53], [5.8, 5.8, 9.53], [5.8, 3.87, 11.06], [3.87, 5.8, 11.86], [5.8, 3.87, 13.88], [3.87, 5.8, 14.74], [3.87, 3.87, 16.3], [5.8, 5.8, 16.3], [5.8, 3.87, 17.86], [3.87, 5.8, 18.71], [5.8, 3.87, 20.73], [3.85, 5.8, 21.51], [3.87, 3.87, 23.06], [5.8, 5.79, 23.04], [5.83, 3.86, 24.51], [3.95, 5.71, 25.5], [5.81, 7.73, 7.1], [3.87, 9.66, 8.03], [3.87, 7.73, 9.53], [5.8, 9.67, 9.53], [5.8, 7.73, 11.06], [3.87, 9.67, 11.86], [5.8, 7.73, 13.88], [3.87, 9.67, 14.74], [3.87, 7.73, 16.3], [5.8, 9.67, 16.3], [5.8, 7.73, 17.86], [3.87, 9.67, 18.71], [5.8, 7.73, 20.73], [3.87, 9.66, 21.53], [3.86, 7.69, 23.08], [5.81, 9.67, 23.08], [5.81, 7.74, 24.43], [3.86, 9.66, 25.44], [1.23, 5.8, 48.71], [3.81, 3.88, 48.9], [5.1, 5.81, 46.81], [7.67, 3.87, 46.67], [1.23, 5.81, 44.28], [3.8, 3.88, 44.28], [2.52, 1.94, 41.99], [7.67, 3.88, 41.99], [1.23, 5.81, 39.7], [6.38, 7.74, 39.7], [5.09, 5.81, 37.42], [7.67, 3.88, 37.42], [1.23, 5.81, 35.13], [3.8, 3.88, 35.13], [5.09, 5.81, 32.84], [7.67, 3.88, 32.84], [1.18, 5.79, 30.37], [6.35, 7.72, 30.56], [5.03, 5.87, 28.29], [7.67, 3.87, 28.37], [3.81, 9.67, 48.71], [6.38, 7.74, 48.9], [7.68, 9.68, 46.81], [2.52, 7.74, 46.67], [3.8, 9.68, 44.28], [6.38, 7.74, 44.28], [5.09, 5.81, 41.99], [2.52, 7.74, 41.99], [3.8, 9.68, 39.7], [1.23, 0.01, 39.7], [7.67, 9.68, 37.42], [2.52, 7.74, 37.42], [3.8, 9.68, 35.13], [6.38, 7.74, 35.13], [7.67, 9.68, 32.84], [2.52, 7.74, 32.84], [3.82, 9.67, 30.27], [1.28, 0.02, 30.55], [7.66, 9.69, 28.44], [2.42, 7.69, 28.2], [6.39, 1.94, 48.71], [1.23, 0.01, 48.9], [2.52, 1.94, 46.81], [5.1, 0.0, 46.67], [6.38, 1.94, 44.28], [1.23, 0.01, 44.28], [7.67, 9.68, 41.99], [5.09, 0.01, 41.99], [6.38, 1.94, 39.7], [3.8, 3.88, 39.7], [2.52, 1.94, 37.42], [5.09, 0.01, 37.42], [6.38, 1.94, 35.13], [1.23, 0.01, 35.13], [2.52, 1.94, 32.84], [5.09, 0.01, 32.84], [6.42, 1.94, 30.37], [3.81, 3.86, 30.37], [2.5, 1.93, 28.3], [5.22, 0.03, 28.19]], "relaxed_positions_A": [[1.94, 0.0, 7.1], [0.01, 1.93, 8.03], [0.01, 11.6, 9.53], [1.94, 1.93, 9.53], [1.93, 0.0, 11.06], [0.0, 1.93, 11.86], [1.93, 0.0, 13.88], [0.0, 1.93, 14.74], [0.0, 0.0, 16.3], [1.93, 1.93, 16.3], [1.93, 0.0, 17.86], [0.0, 1.93, 18.71], [1.93, 0.0, 20.73], [7.72, 1.92, 21.59], [7.72, 11.58, 23.13], [1.94, 1.94, 23.11], [1.93, 11.59, 24.59], [0.07, 1.88, 25.58], [1.94, 3.87, 7.1], [0.01, 5.8, 8.03], [0.01, 3.87, 9.53], [1.94, 5.8, 9.53], [1.93, 3.87, 11.06], [0.0, 5.8, 11.86], [1.93, 3.87, 13.88], [0.0, 5.8, 14.74], [0.0, 3.87, 16.3], [1.93, 5.8, 16.3], [1.93, 3.87, 17.86], [0.0, 5.8, 18.71], [1.93, 3.87, 20.73], [0.01, 5.81, 21.59], [-0.0, 3.86, 23.14], [1.94, 5.8, 23.17], [1.91, 3.88, 24.65], [7.68, 5.85, 25.57], [1.94, 7.73, 7.1], [0.01, 9.66, 8.03], [0.01, 7.73, 9.53], [1.94, 9.67, 9.53], [1.93, 7.73, 11.06], [0.0, 9.67, 11.86], [1.93, 7.73, 13.88], [0.0, 9.67, 14.74], [0.0, 7.73, 16.3], [1.93, 9.67, 16.3], [1.93, 7.73, 17.86], [0.0, 9.67, 18.71], [1.93, 7.73, 20.73], [0.0, 9.67, 21.59], [0.01, 7.76, 23.13], [1.92, 9.65, 23.14], [1.96, 7.72, 24.83], [7.73, 9.67, 25.63], [5.81, 0.0, 7.1], [3.87, 1.93, 8.03], [3.87, 11.6, 9.53], [5.8, 1.93, 9.53], [5.8, 0.0, 11.06], [3.87, 1.93, 11.86], [5.8, 0.0, 13.88], [3.87, 1.93, 14.74], [3.87, 0.0, 16.3], [5.8, 1.93, 16.3], [5.8, 0.0, 17.86], [3.87, 1.93, 18.71], [5.8, 0.0, 20.73], [3.88, 1.94, 21.58], [3.88, 0.03, 23.15], [5.8, 1.93, 23.17], [5.77, 0.01, 24.83], [3.8, 2.01, 25.61], [5.81, 3.87, 7.1], [3.87, 5.8, 8.03], [3.87, 3.87, 9.53], [5.8, 5.8, 9.53], [5.8, 3.87, 11.06], [3.87, 5.8, 11.86], [5.8, 3.87, 13.88], [3.87, 5.8, 14.74], [3.87, 3.87, 16.3], [5.8, 5.8, 16.3], [5.8, 3.87, 17.86], [3.87, 5.8, 18.71], [5.8, 3.87, 20.73], [3.86, 5.8, 21.58], [3.87, 3.87, 23.12], [5.79, 5.79, 23.11], [5.83, 3.85, 24.67], [3.92, 5.73, 25.61], [5.81, 7.73, 7.1], [3.87, 9.66, 8.03], [3.87, 7.73, 9.53], [5.8, 9.67, 9.53], [5.8, 7.73, 11.06], [3.87, 9.67, 11.86], [5.8, 7.73, 13.88], [3.87, 9.67, 14.74], [3.87, 7.73, 16.3], [5.8, 9.67, 16.3], [5.8, 7.73, 17.86], [3.87, 9.67, 18.71], [5.8, 7.73, 20.73], [3.87, 9.67, 21.61], [3.86, 7.7, 23.14], [5.81, 9.68, 23.14], [5.81, 7.74, 24.59], [3.87, 9.66, 25.55], [1.24, 5.8, 48.86], [3.81, 3.87, 49.05], [5.1, 5.81, 46.96], [7.68, 3.87, 46.82], [1.23, 5.81, 44.43], [3.81, 3.87, 44.43], [2.52, 1.94, 42.14], [7.67, 3.87, 42.14], [1.23, 5.81, 39.85], [6.39, 7.74, 39.85], [5.1, 5.81, 37.56], [7.67, 3.87, 37.56], [1.23, 5.81, 35.28], [3.81, 3.87, 35.28], [5.1, 5.81, 32.99], [7.67, 3.87, 32.99], [1.18, 5.81, 30.56], [6.34, 7.72, 30.7], [5.03, 5.87, 28.53], [7.66, 3.87, 28.52], [3.81, 9.67, 48.86], [6.39, 7.74, 49.05], [7.68, 9.67, 46.96], [2.52, 7.73, 46.82], [3.81, 9.67, 44.43], [6.39, 7.74, 44.43], [5.1, 5.81, 42.14], [2.52, 7.74, 42.14], [3.81, 9.67, 39.85], [1.23, 0.01, 39.85], [7.67, 9.67, 37.56], [2.52, 7.74, 37.56], [3.81, 9.67, 35.28], [6.39, 7.74, 35.28], [7.67, 9.67, 32.99], [2.52, 7.74, 32.99], [3.81, 9.68, 30.45], [1.28, 0.02, 30.7], [7.65, 9.69, 28.66], [2.42, 7.7, 28.34], [6.39, 1.93, 48.86], [1.23, 0.01, 49.05], [2.52, 1.94, 46.96], [5.1, 0.0, 46.82], [6.39, 1.94, 44.43], [1.23, 0.01, 44.43], [7.67, 9.67, 42.14], [5.1, 0.01, 42.14], [6.39, 1.94, 39.85], [3.81, 3.87, 39.85], [2.52, 1.94, 37.56], [5.1, 0.01, 37.56], [6.39, 1.94, 35.28], [1.23, 0.01, 35.28], [2.52, 1.94, 32.99], [5.1, 0.01, 32.99], [6.41, 1.94, 30.56], [3.8, 3.86, 30.54], [2.47, 1.94, 28.52], [5.22, 0.04, 28.33]], "largest_force_eV_per_A": 0.064}, "notes_on_the_results": {"warnings": ["Spin–orbit coupling may close or invert PbTe's gap, so its edges may be out by a few tenths of an eV.", "In r²SCAN's narrower gaps the two crystals' bands overlap, so charge that passes between them may make the offsets too small.", "The comparison with measurements had no search of the whole zone, and took every spin–orbit shift from r²SCAN, so it doesn't test how the edges of PbTe are found here."]}, "run_times": ["structure search with the learned potential PET-MAD and D3 (168 atoms): 260 s on 16 vCPUs (AMD EPYC).", "r²SCAN+rVV10 potentials and edges of a bulk crystal in our DFT code, 2 runs (2 to 6 atoms): 4 to 8 s each on 16 vCPUs (AMD EPYC, Intel Xeon).", "HSE06 band edges of a bulk crystal in our DFT code (6 atoms): 72 s on 16 vCPUs (Intel Xeon).", "HSE06 band edges of a bulk crystal in our DFT code (2 atoms): 7 s on 16 vCPUs (AMD EPYC).", "r²SCAN+rVV10 relaxation of a slab in our DFT code, 3 runs (60 to 168 atoms): 39 to 572 s each on 16 vCPUs (AMD EPYC, Intel Xeon).", "r²SCAN+rVV10 single point of a slab in our DFT code, 3 runs (60 to 168 atoms): 63 to 315 s each on 16 vCPUs (AMD EPYC, Intel Xeon).", "HSE06 band edges of SmSF, at listed points and over the zone, in our DFT code (6 atoms): 11 s on 16 vCPUs (AMD EPYC).", "HSE06 band edges of PbTe, at listed points and over the zone, in our DFT code (2 atoms): 8 s on 16 vCPUs (AMD EPYC).", "HSE06 band edges of PbTe over the zone, without and with spin–orbit coupling, each started from r²SCAN, in our DFT code (2 atoms): 23 s on 16 vCPUs (Intel Xeon)."]}